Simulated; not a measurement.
{"series": "Ordered monolayers: R = octadecyl; bare tetragonal W₂N(001), of the β-Mo₂N type, with an N-rich top layer; 3.64 molecules per nm²", "what_changes": "the head", "about": "These values are gathered from the members' own records, and the series may have further members that aren't given here. A pair of members is compared in the methods that have both. The methods disagree on it if two put it in opposite orders, each by more than any stated margin, and it's otherwise too close to tell if one is within that margin. Signs are counted likewise. A percentage is null where the mean size is within the margin. Agreement between methods doesn't show that they're right.", "quantities": [{"quantity": "the energy of the equation, per molecule, in eV", "methods_and_checks": ["Plane-wave PAW DFT in VASP 6.6.1, at 0 K with no vibrations. rev-vdW-DF2 relaxed the structures, and r²SCAN+rVV10, optB88-vdW and BEEF-vdW are single points on those. These calculations missed our marks against measured monolayers, as their changes of work function are off by 69 to 87%, mostly too negative, and their energies are unchecked. A second, harder search of 55 random layers found a packing over 0.1 eV lower for 3 of them, by up to 0.3 eV (16%). It moved their changes of work function, which depend strongly on the packing, by about 0.14 eV (12%) on average, and by up to 1.6 eV."], "members": [{"member": "R–COOH → RCOO* + ½ H₂", "rev-vdW-DF2": -3.93, "r²SCAN+rVV10": -4.19, "optB88-vdW": -4.59, "BEEF-vdW": -3.52}, {"member": "R–NH₂ → RNH₂*", "rev-vdW-DF2": -2.73, "r²SCAN+rVV10": -2.91, "optB88-vdW": -3.33, "BEEF-vdW": -1.89}, {"member": "R–PO(OH)₂ → RPO₃H* + ½ H₂", "rev-vdW-DF2": -4.67, "r²SCAN+rVV10": -5.03, "optB88-vdW": -5.38, "BEEF-vdW": -3.84}, {"member": "R–SH → RS* + ½ H₂", "rev-vdW-DF2": -3.3, "r²SCAN+rVV10": -3.46, "optB88-vdW": -3.91, "BEEF-vdW": -2.57}], "agreement": {"margin": 0.1, "all methods": {"on_each_member's_sign": {"agree": 4, "disagree": 0}, "on_each_pair's_order": {"agree": 6, "disagree": 0}}, "r²SCAN+rVV10 against rev-vdW-DF2": {"on_each_member's_sign": {"agree": 4, "disagree": 0}, "on_each_pair's_order": {"agree": 6, "disagree": 0}, "mean_difference": -0.24, "mean_absolute_difference_as_percent_of_the_mean_size": 6.6, "mean_absolute_difference_in_changes_between_members_as_percent_of_their_mean_size": 10.5}, "optB88-vdW against rev-vdW-DF2": {"on_each_member's_sign": {"agree": 4, "disagree": 0}, "on_each_pair's_order": {"agree": 6, "disagree": 0}, "mean_difference": -0.645, "mean_absolute_difference_as_percent_of_the_mean_size": 17.6, "mean_absolute_difference_in_changes_between_members_as_percent_of_their_mean_size": 5.9}, "BEEF-vdW against rev-vdW-DF2": {"on_each_member's_sign": {"agree": 4, "disagree": 0}, "on_each_pair's_order": {"agree": 6, "disagree": 0}, "mean_difference": 0.703, "mean_absolute_difference_as_percent_of_the_mean_size": 19.2, "mean_absolute_difference_in_changes_between_members_as_percent_of_their_mean_size": 21.6}}}, {"quantity": "the change of work function, in eV", "methods_and_checks": ["Plane-wave PAW DFT in VASP 6.6.1, at 0 K with no vibrations. rev-vdW-DF2 relaxed the structures, and r²SCAN+rVV10, optB88-vdW and BEEF-vdW are single points on those. These calculations missed our marks against measured monolayers, as their changes of work function are off by 69 to 87%, mostly too negative, and their energies are unchecked. A second, harder search of 55 random layers found a packing over 0.1 eV lower for 3 of them, by up to 0.3 eV (16%). It moved their changes of work function, which depend strongly on the packing, by about 0.14 eV (12%) on average, and by up to 1.6 eV."], "members": [{"member": "R–COOH → RCOO* + ½ H₂", "rev-vdW-DF2": -0.84, "r²SCAN+rVV10": -0.72, "optB88-vdW": -0.79, "BEEF-vdW": -0.72}, {"member": "R–NH₂ → RNH₂*", "rev-vdW-DF2": -2.06, "r²SCAN+rVV10": -1.99, "optB88-vdW": -2.05, "BEEF-vdW": -2.07}, {"member": "R–PO(OH)₂ → RPO₃H* + ½ H₂", "rev-vdW-DF2": -0.78, "r²SCAN+rVV10": -0.62, "optB88-vdW": -0.74, "BEEF-vdW": -0.67}, {"member": "R–SH → RS* + ½ H₂", "rev-vdW-DF2": -0.25, "r²SCAN+rVV10": -0.06, "optB88-vdW": -0.2, "BEEF-vdW": -0.14}], "agreement": {"margin": 0.3, "all methods": {"on_each_member's_sign": {"agree": 3, "disagree": 0, "too_close_to_tell": 1}, "on_each_pair's_order": {"agree": 5, "disagree": 0, "too_close_to_tell": 1}}, "r²SCAN+rVV10 against rev-vdW-DF2": {"on_each_member's_sign": {"agree": 3, "disagree": 0, "too_close_to_tell": 1}, "on_each_pair's_order": {"agree": 5, "disagree": 0, "too_close_to_tell": 1}, "mean_difference": 0.135, "mean_absolute_difference_as_percent_of_the_mean_size": 13.7, "mean_absolute_difference_in_changes_between_members_as_percent_of_their_mean_size": 7.3}, "optB88-vdW against rev-vdW-DF2": {"on_each_member's_sign": {"agree": 3, "disagree": 0, "too_close_to_tell": 1}, "on_each_pair's_order": {"agree": 5, "disagree": 0, "too_close_to_tell": 1}, "mean_difference": 0.0375, "mean_absolute_difference_as_percent_of_the_mean_size": 3.8, "mean_absolute_difference_in_changes_between_members_as_percent_of_their_mean_size": 2.4}, "BEEF-vdW against rev-vdW-DF2": {"on_each_member's_sign": {"agree": 3, "disagree": 0, "too_close_to_tell": 1}, "on_each_pair's_order": {"agree": 5, "disagree": 0, "too_close_to_tell": 1}, "mean_difference": 0.0825, "mean_absolute_difference_as_percent_of_the_mean_size": 8.9, "mean_absolute_difference_in_changes_between_members_as_percent_of_their_mean_size": 7.1}}}]}